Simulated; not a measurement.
{"property": "segregation of a dopant, solute or vacancy to a planar fault", "host": "Mo", "host_structure": "bcc", "fault": "coherent twin boundary on (1 1 2)", "guest": "a vacancy of Mo", "series": ["Guests on sites of Mo at the coherent twin boundary on (1 1 2) in bcc Mo"], "definition": "A segregation energy is that of the cell with the guest at a site, less that with it at the reference, 9.0 Å from the fault's middle. A negative one means that the fault binds the guest. The crystal is mirrored across the boundary.", "method": "r²SCAN, with plane waves and PAW, in a fixed periodic cell of 168 sites, in which the faults lie 18 Å apart and the guest 8.9 Å from its images. The learned potential PET-MAD, which knows no charge, relaxed 15 starts, with the guest or its neighbours pushed off each site. r²SCAN relaxed every atom, from each ideal site, keeping each start's symmetry, with each grain's centre held sideways, and also the joint centre of the two twin planes. The plane waves faded out smoothly about a cutoff of 450 eV, with Gaussian smearing of 0.2 eV, and energies are taken to zero width. It was relaxed on 4×4×1 k-points, and its energy is on 7×7×2. The DFT code's search for lower electronic states ran on each final structure, on the coarser mesh, and included magnetic ones. PBEsol and RPBE repeated the main sites as single points on r²SCAN's structures, at 300 and 300 eV. The structures were scaled by 0.993 for PBEsol and 1.008 for RPBE, which brings the pure host to that functional's own volume. There is no spin–orbit coupling, and no vibration or temperature. Neighbours are listed out to 3.33 Å, or to 1.22 times the nearest one's distance if that is more.", "known_errors": "These segregation energies haven't been checked against measurements. Wider or longer cells, or denser k-meshes, moved the energies of ten substitutional solutes in nonmagnetic elemental metals by 0.005 eV (5%) on average, and at most by 0.02. Larger cells weren't tried in compounds. A search with three times the starts and no symmetry changed one of 13 cases drawn at random, none of them an interstitial, by over 0.01 eV. That was Ni in TiN, by 0.06, which can leave its site in several directions. A metal's expansion is an estimate, corrected by the finer mesh's stress and a guessed stiffness, and can differ by 0.05 Å from its relaxed structure's.", "doubts": ["Some of these results are doubtful; see the notes after them."], "segregation_energy_on_the_site_nearest_the_fault's_middle_eV": {"r2SCAN": 0.144, "PBEsol": 0.182, "RPBE": 0.174}, "agreement": "The methods agree on the sign. They span 0.038, or 23% of their mean size.", "lowest_site_near_the_fault": {"height_ang": -1.36, "segregation_energy_eV": {"r2SCAN": -0.416, "PBEsol": -0.343, "RPBE": -0.344}}, "sites": [{"height_ang": 0.0, "segregation_energy_eV": {"r2SCAN": 0.144, "PBEsol": 0.182, "RPBE": 0.174}, "r2SCAN": {"without_the_guest": {"neighbours_ang": "2 Mo at 2.729, 2 Mo at 2.762, 4 Mo at 2.767, 4 Mo at 3.171, 2 Mo at 3.186", "bader_charge_e": 0.0}, "neighbours_ang": "1 Mo at 2.649, 1 Mo at 2.702, 2 Mo at 2.724, 4 Mo at 2.735, 4 Mo at 3.144, 2 Mo at 3.159", "segregation_on_the_coarser_mesh_eV": 0.151}}, {"height_ang": -1.36, "segregation_energy_eV": {"r2SCAN": -0.416, "PBEsol": -0.343, "RPBE": -0.344}, "r2SCAN": {"without_the_guest": {"neighbours_ang": "1 Mo at 2.698, 3 Mo at 2.711, 2 Mo at 2.729, 2 Mo at 2.767, 1 Mo at 3.130, 2 Mo at 3.143, 2 Mo at 3.171", "bader_charge_e": -0.02}, "neighbours_ang": "1 Mo at 2.557, 1 Mo at 2.663, 1 Mo at 2.677, 3 Mo at 2.685, 2 Mo at 2.755, 1 Mo at 3.069, 2 Mo at 3.109, 2 Mo at 3.173", "segregation_on_the_coarser_mesh_eV": -0.448}}, {"height_ang": -2.61, "segregation_energy_eV": {"r2SCAN": 0.067}, "r2SCAN": {"without_the_guest": {"neighbours_ang": "2 Mo at 2.711, 1 Mo at 2.719, 2 Mo at 2.729, 2 Mo at 2.734, 1 Mo at 2.762, 4 Mo at 3.143, 1 Mo at 3.150, 1 Mo at 3.186", "bader_charge_e": 0.01}, "neighbours_ang": "2 Mo at 2.672, 1 Mo at 2.689, 1 Mo at 2.706, 2 Mo at 2.721, 2 Mo at 2.729, 2 Mo at 3.105, 2 Mo at 3.111, 1 Mo at 3.116, 1 Mo at 3.173", "segregation_on_the_coarser_mesh_eV": 0.05}}, {"height_ang": -7.75, "segregation_energy_eV": {"r2SCAN": 0.026}, "r2SCAN": {"without_the_guest": {"neighbours_ang": "7 Mo at 2.728, 1 Mo at 2.735, 6 Mo at 3.150", "bader_charge_e": 0.0}, "neighbours_ang": "1 Mo at 2.694, 1 Mo at 2.703, 1 Mo at 2.708, 3 Mo at 2.715, 2 Mo at 2.719, 4 Mo at 3.109, 2 Mo at 3.117", "segregation_on_the_coarser_mesh_eV": 0.013}}, {"height_ang": -9.04, "role": "the reference", "stands_at_eV": 0.0, "r2SCAN": {"without_the_guest": {"neighbours_ang": "8 Mo at 2.728, 6 Mo at 3.150", "bader_charge_e": 0.0}, "neighbours_ang": "2 Mo at 2.695, 2 Mo at 2.710, 4 Mo at 2.718, 6 Mo at 3.112"}}], "relaxation_volume_at_the_reference_from_the_cell's_pressure_r2SCAN_ang3": -5.8, "clean_fault_r2SCAN": {"energy_mJ_per_m2": 637, "expansion_along_the_normal_ang": 0.07, "volume_for_each_site_ang3": 15.7}, "perfect_crystal_r2SCAN": {"space_group": "Im-3m (229)", "unstrained_cell_to_which_the_indices_refer": {"a_ang": 3.151, "b_ang": 3.151, "c_ang": 3.151, "alpha": 90.0, "beta": 90.0, "gamma": 90.0}, "bulk_modulus_at_fixed_shape_and_sites_GPa": 272}, "structures_r2SCAN": {"about": "The atoms are those nearest the guest, in Å from it, with z along the fault's normal.", "cell_ang": [[0.0, -8.912, 0.0], [8.186, 4.456, 0.0], [0.0, 0.0, 36.151]], "at_a_height_of_0.0_ang": ["Mo 2.649 0.000 0.000", "Mo -2.702 0.000 0.000", "Mo -0.891 0.000 -2.574", "Mo -0.891 0.000 2.574", "Mo 0.916 -2.208 -1.329", "Mo 0.916 -2.208 1.329", "Mo 0.916 2.208 -1.329", "Mo 0.916 2.208 1.329", "Mo -1.790 2.212 -1.336", "Mo -1.790 2.212 1.336", "Mo -1.790 -2.212 -1.336", "Mo -1.790 -2.212 1.336", "Mo 1.812 0.000 -2.587", "Mo 1.812 0.000 2.587", "Mo -0.023 -4.456 0.000", "Mo -3.635 0.000 -2.598", "Mo -3.635 0.000 2.598", "Mo 0.024 -2.228 -3.880", "Mo 0.024 -2.228 3.880", "Mo 0.024 2.228 -3.880", "Mo 0.024 2.228 3.880", "Mo 3.649 -2.227 -1.354", "Mo 3.649 -2.227 1.354", "Mo 3.649 2.227 -1.354", "Mo 3.649 2.227 1.354"], "at_the_reference": ["Mo -0.893 0.000 -2.543", "Mo 0.893 0.000 2.543", "Mo 2.710 0.000 -0.001", "Mo -2.710 0.000 0.001", "Mo -0.906 2.227 1.269", "Mo 0.906 2.227 -1.269", "Mo -0.906 -2.227 1.269", "Mo 0.906 -2.227 -1.269", "Mo -1.802 0.000 2.533", "Mo 1.802 0.000 -2.533", "Mo -1.802 2.201 -1.265", "Mo 1.802 2.201 1.265", "Mo -1.802 -2.201 -1.265", "Mo 1.802 -2.201 1.265", "Mo -0.001 2.229 3.840", "Mo 0.001 2.229 -3.840", "Mo -0.001 -2.229 3.840", "Mo 0.001 -2.229 -3.840", "Mo 3.638 0.000 2.553", "Mo -3.638 0.000 -2.553", "Mo -3.631 -2.225 1.281", "Mo 3.631 2.225 -1.281", "Mo -3.631 2.225 1.281", "Mo 3.631 -2.225 -1.281", "Mo 0.000 -4.456 0.000"]}, "notes_on_the_results": {"doubts": ["The two farthest sites differ by 0.026 eV, or 6% of the largest energy near the fault, so the reference is that uncertain."]}, "run_times": ["r²SCAN relaxation of the perfect crystal, in the DFT code (1 atoms): 13 s on 8 vCPUs (AMD EPYC).", "a search of a boundary's structures on the learned potential PET-MAD (28 atoms): 36 s on 16 vCPUs (Intel Xeon).", "r²SCAN relaxation of a fault, with single points of it and of the perfect crystal, in the DFT code, in which at least one calculation stopped for want of memory (28 atoms): 1,728 s on 16 vCPUs (AMD EPYC).", "a search of a guest's sites and forms on the learned potential PET-MAD (168 atoms): 63 s on 16 vCPUs (AMD EPYC).", "r²SCAN runs of the wide cell without a guest, in the DFT code, 2 runs (168 atoms): 213 to 1,948 s each on 16 vCPUs (AMD EPYC).", "r²SCAN relaxation and single point of a guest at one site, in the DFT code, 5 runs (167 atoms): 1,682 to 2,124 s each on 32 vCPUs (AMD EPYC, Intel Xeon).", "PBEsol search for the perfect crystal's volume, in the DFT code (1 atoms): 5 s on 8 vCPUs (AMD EPYC).", "PBEsol single points on r²SCAN's structures, in the DFT code, 3 runs (167 atoms): 1,121 to 1,440 s each on 16 vCPUs (AMD EPYC).", "RPBE search for the perfect crystal's volume, in the DFT code (1 atoms): 6 s on 8 vCPUs (AMD EPYC).", "RPBE single points on r²SCAN's structures, in the DFT code, 3 runs (167 atoms): 969 to 1,328 s each on 16 vCPUs (AMD EPYC)."]}